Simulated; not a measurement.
{"formula": "V6Mo5Ni", "space_group": "Immm", "property": "Bader charges", "method": {"name": "r²SCAN, with Bader's analysis of the density", "program": "our DFT code", "known_error": "In our tests on over 100 crystals, our DFT code's and VASP's mean charges of an element differed by 0.01 e in the median, and by about 0.3 e at most, in perchlorates, where our DFT code's match a calculation with all the electrons."}, "notes": ["A Bader charge is not an oxidation state: in a salt it's usually smaller, and in an alloy it also counts how the atoms share the space.", "Our own script averages the atoms' charges, and gives any maximum of the density on a bond between two like atoms of a non-metal or metalloid to those atoms.", "Electrons between the atoms, as in an electride, count as an atom's unless the density has a maximum there."], "structure": {"cell": {"a": 4.28, "b": 6.058, "c": 12.883}, "sites": [["V", "4g", 0, 0.2454, 0], ["V", "8l", 0, 0.2521, 0.3327], ["Mo", "2b", 0, 0.5, 0.5], ["Mo", "4i", 0, 0, 0.1679], ["Mo", "4j", 0.5, 0, 0.3394], ["Ni", "2c", 0.5, 0.5, 0]], "relaxed_in": "r²SCAN", "starting_structure": "a guess, made by putting other elements into a known structure and scaling its cell"}, "values": {"mean_charges_e": {"V": 0.7, "Mo": -0.65, "Ni": -0.98}, "mean_basin_volumes_Å3": {"V": 10.6, "Mo": 17.6, "Ni": 15.2}}, "ground_state": {"method": "r²SCAN", "program": "our DFT code", "energy_above_hull_meV_per_atom": 29, "magnetic_order": "none"}, "run_times": {"this_property": ["Our DFT code, r²SCAN single point with Bader charges (12 atoms, 540 k-points): 45 s on 4 vCPUs (AMD EPYC)."]}}